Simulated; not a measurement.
{"reaction": "Rh(EtCp)(chd) + H → Rh(cyclo[C(CHCH3)CHCHCHCH])(chd) + H2", "what": "Abstraction in the gas: H takes H from C.", "abbreviations": {"EtCp": "ethylcyclopentadienyl, C7H9", "chd": "1,3-cyclohexadiene, C6H8"}, "about": "One reaction of two uncharged molecules in the gas. The first is a precursor for atomic layer or chemical vapour deposition, a fragment of one or the product of its earlier exchanges, and the other a co-reactant, etchant, by-product or radical that it may meet. Such reactions run where doses overlap, and are only analogues of those on a surface. The reaction was listed by rule, so the same pair may react faster in another way, and its molecules may never have been made. Each is taken as a monomer, though some, such as BH3 and many of Al's, dimerise. Formulas show which atoms are joined, and no multiple bonds.", "method": {"program": "PySCF 2.15.1, in Gaussian basis sets with density fitting. Elements beyond Kr have scalar-relativistic core potentials, and lighter ones no relativity.", "search": "The learned potential OrbMol-v2 searched each molecule's shapes, conformers and spins. It sought the path from random guesses with the bonds half made, and by drawing the free molecules together, and followed each saddle down on both sides. Isomers of one complex are taken to interconvert freely.", "structures": "The lowest few forms of each molecule and the lowest path's saddles were relaxed in ωB97X-D3(BJ), in def2-TZVP with def2-SVP on C and H. So were that path's intermediates, and the reactants' complex and the deepest one where the potential binds them by over 34 kJ/mol, in one whole spin. That functional also gave the harmonic vibrations (by finite differences), the dipoles, the Mayer bond orders and the Hirshfeld charges, whose free atoms are spherical, spin-restricted Hartree–Fock ones.", "energies": "Single points on those structures in def2-TZVPD, with no counterpoise correction. ωB97M-V is the main method, and each molecule has the spin that is lowest in it. Open shells are unrestricted, and so is a singlet saddle, pair's complex or molecule with a partly filled d shell, where ωB97X-D3(BJ) finds that lower. Those states were tested for stability only in that functional, from which the others start. The d⁰ molecules of Cr, Ru and Os were tested too, unless a doubt says otherwise, but are taken as open shells only where all four functionals prefer that by 8 kJ/mol or more, since exact exchange favours it. Other singlet molecules are restricted and untested. r²SCAN has no exact exchange, and usually puts barriers too low. Spin–orbit coupling is left out, but for the levels of free O, OH and halogen atoms, which are from separate first-order PBE0 runs in our DFT code.", "thermal_terms": "Ideal gases at 1 bar, of rigid rotors with unscaled harmonic vibrations, each in one conformer. The entropy of modes under about 100 cm⁻¹ is damped by Grimme's formula. All the methods share these terms.", "rates": "Transition-state theory from the free reactants over each saddle, with Eckart's tunnelling. That is in series with their meeting, as hard spheres 5 Å across, and with the products' parting, by detailed balance with such a meeting (or for a single product, with its falling apart at kT/h). They're forward rates, in the limit of high pressure, with any complex in a steady state. An error of 10 kJ/mol changes one eightfold at 300 °C. The shared entropies' error can be tenfold too, and isn't in the spread."}, "known_errors": ["Against measurements on small molecules, ωB97M-V missed three of our five marks. Its reaction enthalpies are off by 7 kJ/mol on average (8%) in 27 cases with no transition metal, which passed, and by 20 (24%) in 14 with one, which missed. Its 16 rates of abstraction are off threefold on average, which passed. Its 12 other rates are off twentyfold, and their changes between like cases by 106%, which missed. The worst are its only two of transition metals: Ti(NMe2)4 with NH3 is ten million times too slow, for no known reason, and Fe(CO)4 with H2, which changes spin, 20,000 times too fast. Its 20 activation energies are off by 7 kJ/mol (42%), which missed. In that order CCSD(T), which lacks that Ti case, is off by 6%, 16%, elevenfold, eightfold and 21%. Four more cases have no calculated rate. Nearly all the rates are of silanes and germanes, and none is of Mo, W, Ru, Rh or Ir, nor of an exchange between centres, a silylation, an addition to an oxo or a transfer of O.", "In 47 random cases with a rate, most of them small, a separate search from other random starts gave one over ten times higher in 1 (2%), by 300,000 times, and over ten times lower in 2.", "DFT refines only the potential's lowest saddle for a stage, unless that fails. "], "molecules": {"Rh(EtCp)(chd)": {"spin": "singlet", "reacting_bonds": ["C–H 1.10 Å, order 0.94"], "charges_e": ["Rh +0.33", "C -0.07"], "dipole_D": 0.2, "symmetry_number": 1}, "H": {"spin": "doublet", "dipole_D": 0.0, "symmetry_number": 1}, "Rh(cyclo[C(CHCH3)CHCHCHCH])(chd)": {"spin": "doublet", "charges_e": ["Rh +0.33"], "dipole_D": 0.45, "symmetry_number": 1}, "H2": {"spin": "singlet", "reacting_bonds": ["H–H 0.76 Å, order 1.00"], "dipole_D": 0.0, "symmetry_number": 2}}, "reaction_enthalpy_at_298_K_kJ_mol": {"ωB97M-V": -57.4, "PW6B95-D3(BJ)": -69.1, "PBE0-D3(BJ)": -60.6, "r²SCAN-D4": -83.0, "range": "25.6 kJ/mol, 38% of their mean size", "signs": "agree"}, "of_which_zero_point_kJ_mol": -11.9, "reaction_entropy_at_298_K_J_mol_K": 36.0, "ωB97M-V_reaction_free_energy_at_1_bar_kJ_mol": {"100 °C": -70.7, "200 °C": -74.3, "300 °C": -77.9, "400 °C": -81.6}, "paths": [{"whole_spin": "doublet", "tries": 224, "path": "The lowest found. A lower one may exist.", "stages": [{"saddle_between": "the reactants' complex and the products' complex, by descents on the potential, whose saddle is like this one", "imaginary_mode_cm-1": "1361i", "enthalpy_over_the_free_reactants_at_298_K_kJ_mol": {"ωB97M-V": 17.9, "PW6B95-D3(BJ)": 6.4, "PBE0-D3(BJ)": 1.4, "r²SCAN-D4": -17.5, "range": "35.4 kJ/mol, 328% of their mean size", "signs": "differ"}, "of_which_zero_point_kJ_mol": -7.6, "entropy_at_298_K_J_mol_K": -87.0, "parting": ["C–H 1.28 Å, order 0.56"], "forming": ["H–H 1.02 Å, order 0.41"], "charge_on_the_first_reactants_atoms_e": 0.04, "spin_on_them": 0.51, "structure_Å": "Rh 0.00 0.00 0.00; C 2.08 2.35 2.31; H 2.90 3.04 2.54; H 1.44 2.26 3.21; H 1.46 2.79 1.51; C 2.61 1.00 1.88; H 3.36 1.06 1.08; H 3.32 0.59 2.86; C 1.61 -0.07 1.61; C 0.34 -0.23 2.22; H -0.10 0.41 2.99; C -0.28 -1.41 1.68; H -1.25 -1.80 1.96; C 0.62 -1.99 0.73; H 0.46 -2.91 0.17; C 1.76 -1.13 0.66; H 2.64 -1.29 0.03; C -1.13 1.63 -0.64; H -1.31 2.48 0.03; C 0.07 1.53 -1.41; H 0.85 2.30 -1.37; C 0.22 0.27 -2.08; H 1.21 0.07 -2.51; C -0.95 -0.35 -2.83; H -0.70 -1.41 -3.04; H -1.06 0.14 -3.81; C -2.23 -0.25 -1.99; H -3.02 0.29 -2.54; H -2.63 -1.25 -1.77; C -1.95 0.46 -0.68; H -2.76 0.41 0.06; H 3.88 0.34 3.67"}], "lowest_complexes_found": [{"what": "the reactants' complex", "enthalpy_over_the_free_reactants_at_298_K_kJ_mol": {"ωB97M-V": -116.6, "PW6B95-D3(BJ)": -107.6, "PBE0-D3(BJ)": -108.6, "r²SCAN-D4": -122.7, "range": "15.1 kJ/mol, 13% of their mean size", "signs": "agree"}, "entropy_at_298_K_J_mol_K": -90.3, "parting": ["C–H 1.10 Å, order 0.94"], "forming": ["H–H 3.16 Å, order 0.00"], "other_bonds_between_the_two": ["Rh–H 1.56 Å, order 0.88"], "charge_on_the_first_reactants_atoms_e": 0.1, "spin_on_them": 0.98}]}], "rates": {"°C": [100, 200, 300, 400], "log10_rate_constant_cm3_per_molecule_and_s": {"ωB97M-V": [-13.0, -12.5, -12.1, -11.8], "PW6B95-D3(BJ)": [-11.5, -11.3, -11.1, -10.9], "PBE0-D3(BJ)": [-10.9, -10.8, -10.7, -10.6], "r²SCAN-D4": [-8.9, -9.1, -9.2, -9.3], "range": [4.1, 3.4, 2.9, 2.5]}, "ωB97M-V_log10_chance_per_collision": [-4.3, -3.9, -3.5, -3.3], "ωB97M-V_limited_at_300_°C_by": "a saddle", "ωB97M-V_tunnelling_factor_at_the_highest_saddle": [3.2, 2.1, 1.6, 1.4]}, "run_times": ["search over shapes, conformers and spins, with the learned potential OrbMol-v2, 2 runs (30 to 31 atoms): 297 to 333 s each on 16 vCPUs (AMD EPYC).", "ωB97X-D3(BJ) relaxations and vibrations, and single points in four functionals, in PySCF, 2 runs (30 to 31 atoms): 4,658 to 5,455 s each on 16 vCPUs (AMD EPYC).", "ωB97X-D3(BJ) relaxations and vibrations, and single points in four functionals, in PySCF, 2 runs (1 to 2 atoms): 3 to 8 s each on 4 vCPUs (AMD EPYC).", "search over shapes, conformers and spins, with the learned potential OrbMol-v2 (2 atoms): 12 s on 4 vCPUs (Intel Xeon).", "search for a reaction's path, with the learned potential OrbMol-v2, 2 runs (32 atoms): 751 to 1,605 s each on 16 vCPUs (AMD EPYC, Intel Xeon).", "ωB97X-D3(BJ) saddle search and vibrations, and single points in four functionals, in PySCF (32 atoms): 4,415 s on 16 vCPUs (AMD EPYC).", "ωB97X-D3(BJ) relaxation of a complex, its vibrations, and single points in four functionals, in PySCF (32 atoms): 4,859 s on 16 vCPUs (AMD EPYC)."]}